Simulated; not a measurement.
{"series": "Adsorption of CFx on Si₀.₅Ge₀.₅(100)-(2×1), with one H on each dimer atom", "what_changes": "the number of F", "about": "These values are gathered from the members' own records, and the series may have further members that aren't given here. A pair of members is compared in the methods that have both. The methods disagree on it if two put it in opposite orders, each by more than any stated margin, and it's otherwise too close to tell if one is within that margin. Signs are counted likewise. A percentage is null where the mean size is within the margin. Agreement between methods doesn't show that they're right.", "quantities": [{"quantity": "adsorption energy, in eV", "methods_and_checks": ["Plane-wave PAW DFT, with one adsorbate in a periodic slab's cell. A learned potential proposed the poses, r²SCAN+rVV10 relaxed the best, and the other functionals took its lowest structure, which they relaxed again on metals and left as it was elsewhere, so another form may be lower in them. Each value is for the lowest structure found in which the adsorbate stays whole, counted from the clean slab and the free adsorbate, and is negative for binding. A member that reacted in every start, or in effect in its lowest structure, is missing. Reactions weren't searched for and no barrier was calculated, so a member with no remark on a lower product may be only metastable too. Members can also differ in their cell, as each one's coverage shows, and unlike surfaces in their slab's thickness and in how fully they're ended."], "members": [{"member": "CF2", "note": "0.8 per nm²; no bond to the surface; the search also met a lower product of a reaction, at -2.35 eV in r²SCAN+rVV10; its class is unchecked against measurements", "r²SCAN+rVV10": -0.22, "rev-vdW-DF2": -0.17, "RPBE-D3": -0.11, "HSE06-D3": -0.18, "ωB97M-V": -0.21}, {"member": "CF3", "note": "0.8 per nm²; C bonded to the surface's Si at 1.95 Å, with 1 Ge–Si bond of the slab opened; the search also met a lower product of a reaction, at -1.65 eV in r²SCAN+rVV10; its class is unchecked against measurements", "r²SCAN+rVV10": -1.0, "rev-vdW-DF2": -1.09, "RPBE-D3": -0.95, "HSE06-D3": -0.98, "ωB97M-V": -1.21}, {"member": "CF4", "note": "0.8 per nm²; no bond to the surface; its class is unchecked against measurements", "r²SCAN+rVV10": -0.19, "rev-vdW-DF2": -0.15, "RPBE-D3": -0.11, "HSE06-D3": -0.15, "ωB97M-V": -0.21}], "agreement": {"margin": 0.05, "all methods": {"on_each_member's_sign": {"agree": 3, "disagree": 0}, "on_each_pair's_order": {"agree": 2, "disagree": 0, "too_close_to_tell": 1}}, "rev-vdW-DF2 against r²SCAN+rVV10": {"on_each_member's_sign": {"agree": 3, "disagree": 0}, "on_each_pair's_order": {"agree": 2, "disagree": 0, "too_close_to_tell": 1}, "mean_difference": 0.0, "mean_absolute_difference_as_percent_of_the_mean_size": 12.8, "mean_absolute_difference_in_changes_between_members_as_percent_of_their_mean_size": 17.3}, "RPBE-D3 against r²SCAN+rVV10": {"on_each_member's_sign": {"agree": 3, "disagree": 0}, "on_each_pair's_order": {"agree": 2, "disagree": 0, "too_close_to_tell": 1}, "mean_difference": 0.08, "mean_absolute_difference_as_percent_of_the_mean_size": 17.0, "mean_absolute_difference_in_changes_between_members_as_percent_of_their_mean_size": 7.4}, "HSE06-D3 against r²SCAN+rVV10": {"on_each_member's_sign": {"agree": 3, "disagree": 0}, "on_each_pair's_order": {"agree": 2, "disagree": 0, "too_close_to_tell": 1}, "mean_difference": 0.0333, "mean_absolute_difference_as_percent_of_the_mean_size": 7.1, "mean_absolute_difference_in_changes_between_members_as_percent_of_their_mean_size": 2.5}, "ωB97M-V against r²SCAN+rVV10": {"on_each_member's_sign": {"agree": 3, "disagree": 0}, "on_each_pair's_order": {"agree": 2, "disagree": 0, "too_close_to_tell": 1}, "mean_difference": -0.0733, "mean_absolute_difference_as_percent_of_the_mean_size": 17.0, "mean_absolute_difference_in_changes_between_members_as_percent_of_their_mean_size": 27.2}}}]}